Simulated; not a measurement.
{"formula": "CsSb4Cl13", "space_group": "I-4", "property": "orbital make-up of the electronic states", "method": {"name": "r²SCAN+rVV10, with Löwdin's projections of the states", "program": "our DFT code", "known_error": "In our tests on 61 crystals, our DFT code and VASP agreed within 0.05 eV on a centre and 1 point on a share nine times in ten, but another choice of orbitals often changes a share by 10 to 60% of itself, and typically moves a centre by 0.1 eV, or by 0.3 for an early metal's d and 0.7 for a metal's p."}, "notes": ["Our DFT code projects the states on free atoms' orbitals, made orthogonal by Löwdin's method, and our own script averages over energy, so counts and shares are approximate.", "A shell's centre is the mean energy of the middle 80% of its filled states, over all its element's atoms, and its marks are the means around their 10% and 90% points. Its count includes its share of the bonds, so a formally empty shell has one too.", "Energies are from the valence-band top, and states are counted down to −17 eV. A shell may have gaps between its marks, so its centre is a mean and needn't be a level. Weight in a distant band can pull a mark far out, and the centre too.", "The shares of the highest filled and the lowest empty state are means over any states that are degenerate with them. Those within 0.3 eV can differ, since a flatter band nearby can outweigh that state.", "The rest of the states lies in shells that aren't named, such as most elements' outer s, or in no orbital, as between the atoms. Most metals' empty p shells aren't projected on, so their neighbours' counts and shares take in part of that weight.", "The empty d shell of Cs isn't projected on, so the other atoms' shares take in part of that weight.", "These states are calculated without spin–orbit coupling, which would split Cs 5p and Sb 5p.", "The remaining notes are on the crystal's structure and ground state.", "The gap of a halide in r²SCAN+rVV10 is typically 25 to 35% too narrow, by our tests."], "values": {"filled_shells": {"Cs 5p": {"electrons_per_atom": 6.0, "centre_eV": -6.17, "lower_mark_eV": -6.2, "upper_mark_eV": -5.9}, "Sb 5s": {"electrons_per_atom": 1.9, "centre_eV": -6.8, "lower_mark_eV": -12.8, "upper_mark_eV": -0.4}, "Sb 5p": {"electrons_per_atom": 2.0, "centre_eV": null, "lower_mark_eV": null, "upper_mark_eV": -0.8}, "Cl 3p": {"electrons_per_atom": 5.4, "centre_eV": -1.66, "lower_mark_eV": -3.9, "upper_mark_eV": -0.5}}, "shares_within_0.3_eV_of_the_valence_band_top_percent": {"Cl 3p": 76, "Sb 5s": 14, "Sb 5p": 9, "the rest": 1}, "shares_within_0.3_eV_of_the_conduction_band_bottom_percent": {"Sb 5p": 66, "Cl 3p": 22, "Sb 5s": 1, "the rest": 11}, "shares_of_the_highest_filled_state_percent": {"Cl 3p": 75, "Sb 5s": 15, "Sb 5p": 9, "the rest": 1}, "shares_of_the_lowest_empty_state_percent": {"Sb 5p": 66, "Cl 3p": 20, "the rest": 14}}, "structure": {"cell": {"a": 11.37, "c": 8.215}, "sites": [["Cs", "2a", 0, 0, 0], ["Sb", "8g", 0.0127, 0.3039, 0.4873], ["Cl", "2c", 0, 0.5, 0.25], ["Cl", "8g", 0.0618, 0.6591, 0.9089], ["Cl", "8g", 0.0913, 0.1454, 0.6577], ["Cl", "8g", 0.1315, 0.2326, 0.2703]], "relaxed_in": "r²SCAN+rVV10", "starting_structure": "a guess, made by putting other elements into another crystal's structure, and relaxing or resizing it with learned potentials"}, "ground_state": {"method": "r²SCAN+rVV10", "program": "our DFT code", "energy_above_hull_meV_per_atom": 0, "magnetic_order": "none"}, "notes_on_the_results": {"notes": ["Part of Sb 5p lies far down, among the s bands, which pull its lower mark down to −14.2 eV, and can pull its centre too, which comes out at −4.21 eV, so neither is given as a value.", "The highest energy at which Cs 5p holds most of the states is −6.10 eV, and the next band begins 2.15 eV above that."]}, "run_times": {"this_property": ["Our DFT code, r²SCAN+rVV10 single point with density of states (18 atoms, 4×4×4 k-mesh, 9×9×9 k-mesh for the density of states): 2.7 min on 16 vCPUs (Intel Xeon)."]}}